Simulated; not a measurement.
{"material": "P-4m2 AlInP₂(112) [zincblende (110)] on I-42d CuBSe₂(101)", "family": "junctions of semiconductors and insulators", "design": {"substrate": "CuBSe2", "film": "AlInP2", "fit": 1}, "method": "One abrupt interface between two stoichiometric slabs in vacuum, at 0 K, with the film strained to the substrate. Indices are on the axes of each space group's standard setting. Each crystal was relaxed beforehand in r²SCAN+rVV10 in VASP. The learned potential PET-MAD ranked its faces and endings, and with D3 chose the arrangement, and but for magnetic metals and some other magnets set the film's thinning and inner displacements and each slab's far face, which DFT holds as they are. r²SCAN+rVV10 in our DFT code (PAW, 480 eV, dipole correction) relaxed up to 6 Å on each side of the interface, and the same atoms of each slab alone, for up to three pairs of endings. The values are those of the pair with the highest work of separation less the cost of its two cuts, which is the potential's less what the bare slabs gain in DFT. Band edges are those of the unstrained bulk crystals in HSE06, plus any spin–orbit shift from r²SCAN in VASP, lined up by the atoms' potentials in each slab's middle, and followed to the interface along any field there.", "check_against_measurements": {"summary": "The valence offsets were compared with published measurements on 103 pairs, whatever face was measured, and the conduction offsets on 40, many of them derived from measured gaps. They were 0.91 and 0.93 eV off (root mean square). Half of the valence offsets were within 0.38 eV, but 19 missed by over 1 eV, and the worst by 3.9 eV. Sorted afterwards, those with a face that is said to be made neutral by a partly filled plane, or with a warning of a field, did no better than predicting no change, and those with a gap of over 6 eV were about 1.2 eV off. The work and the dipole are unchecked. About a fifth of the library was added after this comparison: most of its magnets, ordered alloys and semimetals, every crystal of over 24 atoms, and those with Pr, Nd or a noble gas.", "properties": {"valence offset": {"bar": "missed, with a mean error in a change of 0.92 eV, against a bar of 0.35 and 1.76 for predicting no change", "least_change_taken_as_resolved": "0.95 eV"}, "conduction offset": {"bar": "missed, with a mean error in a change of 0.70 eV, against a bar of 0.35 and 1.42 for predicting no change", "least_change_taken_as_resolved": "0.95 eV"}}}, "known_limit": "Our DFT code often warns that a k-mesh, which is shifted off Γ, lacks the crystal's symmetry. For 107 bulk crystals with that warning, the HSE06 gaps were within 0.1 eV of VASP's. Its effect on the slabs is untested.", "warnings": ["AlInP₂ is a small ordered cell, which stands for a crystal whose mixed atoms are usually disordered. Its gap and band edges may differ from a random one's by a few tenths of an eV.", "Nothing tests how far the two crystals would react in time, or whether this interface could be grown. Other faces, endings or oxygen contents can give very different values."], "substrate": {"formula": "CuBSe2", "space_group": "I-42d", "lattice_lengths_A": [5.273, 5.273, 9.643], "face": "(101)", "cells_in_the_ending": 1, "outer_planes_before_relaxing": "Cu, Se at 0.6 Å, Cu at 1.2 Å, Se at 1.9 Å", "on_the_relaxed_bare_face": "each element's outermost atom lies at a depth of 0.0 Å for Se, 0.3 Å for Cu and 1.9 Å for B", "hse06_gap_eV": 2.34, "r2scan_rvv10_gap_without_spin_orbit_coupling_eV": 1.66, "spin_orbit_coupling_included": true, "bare_ionisation_energy_eV": 5.24, "bare_electron_affinity_eV": 2.89}, "film": {"formula": "AlInP2", "space_group": "P-4m2", "lattice_lengths_A": [4.0, 4.0, 5.688], "face": "(112)", "cells_in_the_ending": 1, "outer_planes_before_relaxing": "AlInP₂, AlInP₂ at 2.1 Å", "on_the_relaxed_bare_face": "each element's outermost atom lies at a depth of 0.0 Å for P, 0.7 Å for In and 0.8 Å for Al", "note": "The lattice lengths are the unstrained crystal's, and the bare levels the strained film's.", "hse06_gap_eV": 2.19, "r2scan_rvv10_gap_without_spin_orbit_coupling_eV": 1.84, "spin_orbit_coupling_included": true, "bare_ionisation_energy_eV": 5.75, "bare_electron_affinity_eV": 3.57}, "fit": "2 cells of AlInP₂(112) on 3 of CuBSe₂(101), with [20-1] along [1-3-1], in 86.9 Å² and 168 atoms; the film is strained by −1.4% and −2.8% in the plane and +1.8% along its normal", "values": {"valence_offset_eV": -0.49, "conduction_offset_eV": -0.65, "work_of_separation_J_per_m2": 1.11, "shortest_distance_across_A": 2.15, "interface_dipole_eV": 0.03, "alignment": "staggered (type II), with the lower conduction edge in AlInP₂ and the higher valence edge in CuBSe₂"}, "standard_errors": {}, "definitions": {"valence_offset_eV": "The film's valence edge less the substrate's.", "conduction_offset_eV": "The film's conduction edge less the substrate's.", "work_of_separation_J_per_m2": "The energy to part the interface into two relaxed slabs, with the film still strained.", "shortest_distance_across_A": "The shortest distance between an atom of the substrate and one of the film.", "interface_dipole_eV": "How far joining raises the film's levels against the substrate's, from where a common vacuum level puts them."}, "search": ["the learned potential PET-MAD, with D3's dispersion, relaxed 64 placings of 2 pairs of endings, and has a work of separation of 1.16 J/m² for this one", "CuBSe₂ ends, before relaxing and in one cell of its face, in Cu, Se at 0.6 Å, Cu at 1.2 Å, Se at 1.9 Å", "AlInP₂ ends, before relaxing and in one cell of its face, in AlInP₂, AlInP₂ at 2.1 Å", "AlInP₂'s indices are on its ordered cell's axes, and its (112) is the (110) face of its parent zincblende"], "other_endings": ["in the same DFT with CuBSe₂ ending in Se, B at 0.4 Å, Se at 0.9 Å, B at 1.5 Å, which ranks 0.37 J/m² behind: valence offset −0.77 eV, conduction offset −0.93 eV, dipole −0.76 eV and work of separation 0.73 J/m², with a bare ionisation energy of 5.74 eV for CuBSe₂ and P–B nearest across (its joined cell's furthest atom, of B, moved 1.52 Å; less sure, for a rearranged joined cell)"], "bonding": "shortest distance across 2.15 Å (P–Cu, the film's atom first); contacts within 1.17 times their covalent radii and 0.7 Å of both atoms' shortest: P–Cu 8.1 per nm² at 2.15–2.43 Å, Al–Se 2.3 per nm² at 2.57 Å, In–Se 1.2 per nm² at 2.61 Å, Al–Cu 2.3 per nm² at 2.63–2.80 Å, In–Cu 1.2 per nm² at 2.70 Å", "structure": {"cell_A": [[7.91, 5.495, 0.0], [-7.91, 5.495, 0.0], [0.0, 0.0, 50.4]], "symbols": "Se B Se B Se Cu Se Cu Se B Se B Se Cu Se Cu Se B Se B Se Cu Se Cu Se B Se B Se Cu Se Cu Se B Se B Se Cu Se Cu Se B Se B Se Cu Se Cu Se B Se B Se Cu Se Cu Se B Se B Se Cu Se Cu Se B Se B Se Cu Se Cu Se B Se B Se Cu Se Cu Se B Se B Se Cu Se Cu Se B Se B Se Cu Se Cu P In Al P P In Al P P In Al P P In Al P P In Al P P In Al P P In Al P P In Al P P In Al P P In Al P P In Al P P In Al P P In Al P P In Al P P In Al P P In Al P P In Al P P In Al P", "substrate_atoms": 96, "positions_from_the_learned_potential_A": [[1.28, 6.02, 7.39], [0.29, 7.49, 8.28], [1.09, 9.31, 8.09], [2.63, 5.41, 8.81], [-1.4, 7.13, 9.21], [2.58, 8.97, 9.94], [-3.71, 5.07, 10.56], [0.0, 6.79, 11.1], [1.32, 8.59, 11.91], [-0.0, 10.15, 12.29], [-1.56, 6.36, 12.86], [2.64, 8.05, 13.44], [-3.96, 4.12, 13.8], [-0.0, 5.93, 14.59], [1.56, 7.62, 15.17], [-0.0, 9.31, 15.75], [-1.32, 5.62, 16.54], [2.64, 7.2, 16.91], [-4.2, 3.39, 17.48], [-5.27, 5.08, 18.06], [1.32, 6.65, 18.43], [-0.0, 8.46, 19.22], [-6.35, 4.66, 19.79], [2.58, 6.32, 20.4], [-1.37, 8.17, 21.08], [-5.28, 4.2, 21.49], [1.02, 5.9, 22.15], [-0.07, 7.63, 22.59], [1.31, 9.16, 22.98], [-2.86, 5.31, 24.04], [-1.32, 7.31, 24.16], [-4.95, 3.86, 25.05], [-3.99, 6.02, 7.39], [-4.98, 7.49, 8.28], [3.73, 3.81, 8.09], [-2.64, 5.41, 8.81], [1.24, 1.63, 9.21], [-2.69, 8.97, 9.94], [6.84, 5.07, 10.56], [-5.27, 6.79, 11.1], [3.95, 3.1, 11.91], [2.63, 4.66, 12.29], [1.08, 0.86, 12.86], [-2.64, 8.05, 13.44], [-1.32, 9.62, 13.8], [-5.27, 5.93, 14.59], [-3.71, 7.62, 15.17], [2.64, 3.82, 15.75], [-6.59, 5.62, 16.54], [-2.64, 7.2, 16.91], [-1.56, 8.89, 17.48], [5.27, 5.08, 18.06], [-3.96, 6.65, 18.43], [2.64, 2.97, 19.22], [4.2, 4.69, 19.79], [-2.66, 6.31, 20.37], [1.26, 2.61, 21.11], [5.26, 4.24, 21.53], [-4.18, 5.86, 22.11], [2.64, 2.1, 22.58], [3.79, 3.79, 22.92], [0.09, 10.89, 24.18], [1.74, 1.71, 24.36], [-2.74, 8.99, 24.78], [6.56, 6.02, 7.39], [-2.35, 1.99, 8.28], [-1.55, 3.81, 8.09], [-0.01, 10.91, 8.81], [3.87, 7.13, 9.21], [-0.06, 3.47, 9.94], [1.57, 5.07, 10.56], [5.28, 6.79, 11.1], [-1.32, 3.1, 11.91], [-2.64, 4.66, 12.29], [3.71, 6.36, 12.86], [-0.0, 2.55, 13.44], [1.32, 4.12, 13.8], [5.27, 5.93, 14.59], [-1.08, 2.13, 15.17], [-2.64, 3.82, 15.75], [3.96, 5.62, 16.54], [-0.0, 1.7, 16.91], [1.08, 3.39, 17.48], [-0.0, 5.08, 18.06], [-1.32, 1.16, 18.43], [-2.64, 2.97, 19.22], [-1.08, 4.65, 19.8], [-0.11, 0.8, 20.45], [3.97, 8.11, 21.15], [-0.04, 4.2, 21.54], [6.36, 5.85, 22.33], [-2.7, 2.06, 22.74], [-1.34, 3.65, 23.11], [2.33, 5.54, 24.14], [4.05, 7.3, 24.48], [0.49, 3.64, 24.66], [4.75, 4.78, 43.01], [-1.05, 5.89, 42.3], [2.84, 5.83, 42.25], [0.99, 4.58, 42.82], [2.79, 2.09, 40.72], [4.84, 3.53, 40.77], [0.91, 3.5, 40.72], [-1.0, 2.13, 40.52], [0.82, 4.85, 38.73], [-5.02, 6.25, 38.57], [-1.08, 6.24, 38.59], [4.95, 4.82, 38.55], [-1.15, 7.61, 36.67], [0.9, 3.54, 36.57], [4.87, 3.51, 36.58], [2.97, 2.12, 36.48], [4.79, 4.86, 34.63], [-1.06, 6.28, 34.53], [-5.01, 6.26, 34.54], [1.0, 4.87, 34.44], [2.82, 2.11, 32.59], [4.88, 3.54, 32.49], [0.93, 3.51, 32.5], [-0.96, 2.12, 32.4], [0.88, 4.84, 30.54], [-5.01, 6.25, 30.47], [-1.03, 6.18, 30.53], [4.99, 4.92, 30.41], [-1.11, 7.56, 28.66], [0.99, 3.61, 28.32], [4.91, 3.42, 28.62], [2.98, 2.12, 28.37], [4.87, 4.54, 26.63], [6.81, 6.07, 26.47], [-5.07, 6.26, 26.44], [1.13, 5.05, 26.19], [-3.16, 4.78, 43.01], [6.86, 5.89, 42.3], [-5.07, 5.83, 42.25], [0.99, 10.08, 42.82], [2.79, 7.59, 40.72], [-3.07, 3.53, 40.77], [0.91, 8.99, 40.72], [-1.0, 7.62, 40.52], [0.82, 10.34, 38.73], [2.89, 6.25, 38.57], [6.83, 6.24, 38.59], [-2.96, 4.82, 38.55], [-1.15, 2.11, 36.67], [0.9, 9.03, 36.57], [-3.04, 3.51, 36.58], [2.97, 7.62, 36.48], [-3.12, 4.86, 34.63], [-1.06, 0.79, 34.53], [2.9, 6.26, 34.54], [-6.91, 4.87, 34.44], [2.82, 7.61, 32.59], [-3.03, 3.54, 32.49], [0.93, 9.01, 32.5], [-0.96, 7.62, 32.4], [0.82, 10.37, 30.56], [2.91, 6.32, 30.45], [-1.03, 0.83, 30.42], [-2.94, 4.84, 30.32], [-1.09, 2.19, 28.4], [0.9, 9.02, 28.43], [-3.01, 3.58, 28.28], [3.03, 7.66, 28.3], [-3.17, 4.93, 26.28], [-1.0, 6.28, 26.53], [3.19, 6.09, 26.55], [1.08, 10.19, 26.23]], "relaxed_positions_A": [[1.28, 6.02, 7.39], [0.29, 7.49, 8.28], [1.09, 9.31, 8.09], [2.63, 5.41, 8.81], [-1.4, 7.13, 9.21], [2.58, 8.97, 9.94], [-3.71, 5.07, 10.56], [0.0, 6.79, 11.1], [1.32, 8.59, 11.91], [-0.0, 10.15, 12.29], [-1.56, 6.36, 12.86], [2.64, 8.05, 13.44], [-3.96, 4.12, 13.8], [0.0, 5.93, 14.59], [1.56, 7.62, 15.17], [0.0, 9.31, 15.75], [-1.32, 5.62, 16.54], [2.64, 7.2, 16.91], [-4.2, 3.39, 17.48], [-5.27, 5.08, 18.06], [1.32, 6.65, 18.43], [0.0, 8.46, 19.22], [-6.36, 4.66, 19.78], [2.57, 6.31, 20.41], [-1.38, 8.14, 21.07], [-5.3, 4.19, 21.5], [1.03, 5.88, 22.16], [-0.09, 7.6, 22.59], [1.3, 9.12, 22.99], [-2.91, 5.27, 24.06], [-1.32, 7.26, 24.17], [-4.89, 3.86, 25.04], [-3.99, 6.02, 7.39], [-4.98, 7.49, 8.28], [3.73, 3.81, 8.09], [-2.64, 5.41, 8.81], [1.24, 1.63, 9.21], [-2.69, 8.97, 9.94], [6.84, 5.07, 10.56], [-5.27, 6.79, 11.1], [3.95, 3.1, 11.91], [2.63, 4.66, 12.29], [1.08, 0.86, 12.86], [-2.64, 8.05, 13.44], [-1.32, 9.62, 13.8], [-5.27, 5.93, 14.59], [-3.71, 7.62, 15.17], [2.64, 3.82, 15.75], [-6.59, 5.62, 16.54], [-2.64, 7.2, 16.91], [-1.56, 8.89, 17.48], [5.27, 5.08, 18.06], [-3.96, 6.65, 18.43], [2.64, 2.97, 19.22], [4.2, 4.69, 19.79], [-2.68, 6.3, 20.38], [1.26, 2.59, 21.11], [5.25, 4.22, 21.53], [-4.19, 5.84, 22.13], [2.62, 2.09, 22.59], [3.79, 3.78, 22.91], [0.06, 10.87, 24.15], [1.72, 1.71, 24.38], [-2.72, 8.98, 24.78], [6.56, 6.02, 7.39], [-2.35, 1.99, 8.28], [-1.55, 3.81, 8.09], [-0.01, 10.91, 8.81], [3.87, 7.13, 9.21], [-0.06, 3.47, 9.94], [1.57, 5.07, 10.56], [5.28, 6.79, 11.1], [-1.32, 3.1, 11.91], [-2.64, 4.66, 12.29], [3.71, 6.36, 12.86], [0.0, 2.55, 13.44], [1.32, 4.12, 13.8], [5.27, 5.93, 14.59], [-1.08, 2.13, 15.17], [-2.64, 3.82, 15.75], [3.96, 5.62, 16.54], [0.0, 1.7, 16.91], [1.08, 3.39, 17.48], [0.0, 5.08, 18.06], [-1.32, 1.16, 18.43], [-2.64, 2.97, 19.22], [-1.08, 4.65, 19.8], [-0.1, 0.78, 20.44], [3.96, 8.1, 21.14], [-0.03, 4.18, 21.54], [6.36, 5.84, 22.3], [-2.71, 2.05, 22.72], [-1.35, 3.64, 23.11], [2.34, 5.56, 24.18], [4.09, 7.28, 24.49], [0.5, 3.68, 24.66], [4.77, 4.8, 43.05], [-1.03, 5.91, 42.35], [2.86, 5.85, 42.3], [1.01, 4.6, 42.87], [2.81, 2.11, 40.77], [4.86, 3.55, 40.81], [0.93, 3.51, 40.76], [-0.98, 2.14, 40.57], [0.84, 4.86, 38.78], [-4.99, 6.27, 38.62], [-1.06, 6.25, 38.64], [4.97, 4.83, 38.6], [-1.13, 7.62, 36.72], [0.92, 3.55, 36.62], [4.89, 3.52, 36.63], [2.99, 2.14, 36.53], [4.81, 4.88, 34.68], [-1.04, 6.3, 34.58], [-4.99, 6.27, 34.59], [1.03, 4.89, 34.49], [2.84, 2.13, 32.64], [4.9, 3.55, 32.54], [0.95, 3.52, 32.55], [-0.94, 2.14, 32.45], [0.9, 4.84, 30.57], [-5.0, 6.27, 30.51], [-1.01, 6.2, 30.57], [5.0, 4.93, 30.45], [-1.09, 7.58, 28.71], [1.01, 3.62, 28.34], [4.93, 3.43, 28.64], [2.99, 2.13, 28.39], [4.87, 4.53, 26.64], [6.84, 6.03, 26.51], [-5.05, 6.26, 26.48], [1.14, 5.08, 26.22], [-3.14, 4.8, 43.05], [6.88, 5.91, 42.35], [-5.05, 5.85, 42.3], [1.01, 10.09, 42.87], [2.81, 7.6, 40.77], [-3.05, 3.55, 40.81], [0.93, 9.01, 40.76], [-0.98, 7.64, 40.57], [0.84, 10.36, 38.78], [2.92, 6.27, 38.62], [6.85, 6.25, 38.64], [-2.94, 4.83, 38.6], [-1.13, 2.13, 36.72], [0.92, 9.05, 36.62], [-3.02, 3.52, 36.63], [2.99, 7.63, 36.53], [-3.1, 4.88, 34.68], [-1.04, 0.8, 34.58], [2.92, 6.27, 34.59], [-6.88, 4.89, 34.49], [2.84, 7.62, 32.64], [-3.01, 3.55, 32.54], [0.95, 9.02, 32.55], [-0.94, 7.63, 32.45], [0.84, 10.38, 30.6], [2.92, 6.33, 30.48], [-1.01, 0.84, 30.45], [-2.92, 4.85, 30.36], [-1.08, 2.19, 28.43], [0.91, 9.04, 28.46], [-3.0, 3.6, 28.31], [3.04, 7.68, 28.34], [-3.14, 4.94, 26.32], [-0.99, 6.3, 26.58], [3.2, 6.11, 26.6], [1.12, 10.17, 26.22]], "largest_force_eV_per_A": 0.012}, "run_times": ["structure search with the learned potential PET-MAD and D3 (168 atoms): 403 s on 16 vCPUs (AMD EPYC).", "r²SCAN+rVV10 potentials and edges of a bulk crystal in our DFT code, 2 runs (4 to 8 atoms): 5 to 9 s each on 16 vCPUs (AMD EPYC).", "HSE06 band edges of a bulk crystal in our DFT code, 2 runs (4 to 8 atoms): 7 to 15 s each on 16 vCPUs (AMD EPYC).", "r²SCAN+rVV10 relaxation of a slab in our DFT code, 5 runs (72 to 168 atoms): 62 to 460 s each on 16 vCPUs (AMD EPYC).", "r²SCAN+rVV10 single point of a slab in our DFT code, 5 runs (72 to 168 atoms): 67 to 621 s each on 16 vCPUs (AMD EPYC)."]}